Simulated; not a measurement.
{"material": "Pnma P₂O₅(100) on Pm-3m SrZrO₃(110)", "family": "junctions of semiconductors and insulators", "design": {"substrate": "SrZrO3 Pm-3m", "film": "P2O5", "fit": 1}, "method": "One abrupt interface between two stoichiometric slabs in vacuum, at 0 K, with the film strained to the substrate. Indices are on the axes of each space group's standard setting. Each crystal was relaxed beforehand in r²SCAN+rVV10 in VASP. The learned potential PET-MAD ranked its faces and endings, and with D3 chose the arrangement, and but for magnetic metals and some other magnets set the film's thinning and inner displacements and each slab's far face, which DFT holds as they are. r²SCAN+rVV10 in our DFT code (PAW, 480 eV, dipole correction) relaxed up to 6 Å on each side of the interface, and the same atoms of each slab alone, for up to three pairs of endings. The values are those of the pair with the highest work of separation less the cost of its two cuts, which is the potential's less what the bare slabs gain in DFT. Band edges are those of the unstrained bulk crystals in HSE06, plus any spin–orbit shift from r²SCAN in VASP, lined up by the atoms' potentials in each slab's middle, and followed to the interface along any field there.", "check_against_measurements": {"summary": "The valence offsets were compared with published measurements on 103 pairs, whatever face was measured, and the conduction offsets on 40, many of them derived from measured gaps. They were 0.91 and 0.93 eV off (root mean square). Half of the valence offsets were within 0.38 eV, but 19 missed by over 1 eV, and the worst by 3.9 eV. Sorted afterwards, those with a face that is said to be made neutral by a partly filled plane, or with a warning of a field, did no better than predicting no change, and those with a gap of over 6 eV were about 1.2 eV off. The work and the dipole are unchecked. About a fifth of the library was added after this comparison: most of its magnets, ordered alloys and semimetals, every crystal of over 24 atoms, and those with Pr, Nd or a noble gas.", "properties": {"valence offset": {"bar": "missed, with a mean error in a change of 0.92 eV, against a bar of 0.35 and 1.76 for predicting no change", "least_change_taken_as_resolved": "0.95 eV"}, "conduction offset": {"bar": "missed, with a mean error in a change of 0.70 eV, against a bar of 0.35 and 1.42 for predicting no change", "least_change_taken_as_resolved": "0.95 eV"}}}, "warnings": ["Only those faces of P₂O₅ that have small cells were tried, so it may have one of lower energy.", "Nothing tests how far the two crystals would react in time, or whether this interface could be grown. Other faces, endings or oxygen contents can give very different values."], "caution": "Some of these results are doubtful; see the notes after them.", "substrate": {"formula": "SrZrO3", "space_group": "Pm-3m", "lattice_lengths_A": [4.14, 4.14, 4.14], "face": "(110)", "cells_in_the_ending": 1, "outer_planes_before_relaxing": "O, SrZrO at 1.5 Å, O₂ at 2.9 Å (the cut goes through a plane of O₂, and leaves it partly filled, with O)", "on_the_relaxed_bare_face": "each element's outermost atom lies at a depth of 0.0 Å for O, 0.9 Å for Sr and 0.9 Å for Zr", "hse06_gap_eV": 4.85, "r2scan_rvv10_gap_without_spin_orbit_coupling_eV": 3.9, "spin_orbit_coupling_included": true, "bare_ionisation_energy_eV": 7.03, "bare_electron_affinity_eV": 2.18}, "film": {"formula": "P2O5", "space_group": "Pnma", "lattice_lengths_A": [9.046, 4.888, 7.095], "face": "(100)", "cells_in_the_ending": 1, "outer_planes_before_relaxing": "O, P at 1.4 Å, O₃ at 1.7 Å, PO at 2.6 Å", "on_the_relaxed_bare_face": "each element's outermost atom lies at a depth of 0.0 Å for O and 1.3 Å for P", "note": "The lattice lengths are the unstrained crystal's, and the bare levels the strained film's.", "hse06_gap_eV": 7.61, "r2scan_rvv10_gap_without_spin_orbit_coupling_eV": 6.35, "spin_orbit_coupling_included": false, "bare_ionisation_energy_eV": 10.95, "bare_electron_affinity_eV": 3.34}, "fit": "2 cells of P₂O₅(100) on 3 of SrZrO₃(110), with [001] along [1-11], in 72.7 Å² and 217 atoms; the film is strained by +3.7% and +1.1% in the plane and −2.4% along its normal", "values": {"valence_offset_eV": -2.39, "conduction_offset_eV": 0.37, "work_of_separation_J_per_m2": 1.38, "shortest_distance_across_A": 1.5, "interface_dipole_eV": 1.53, "alignment": "straddling (type I), with the lower conduction edge in SrZrO₃ and the higher valence edge in SrZrO₃"}, "standard_errors": {}, "definitions": {"valence_offset_eV": "The film's valence edge less the substrate's.", "conduction_offset_eV": "The film's conduction edge less the substrate's.", "work_of_separation_J_per_m2": "The energy to part the interface into two relaxed slabs, with the film still strained.", "shortest_distance_across_A": "The shortest distance between an atom of the substrate and one of the film.", "interface_dipole_eV": "How far joining raises the film's levels against the substrate's, from where a common vacuum level puts them."}, "search": ["the learned potential PET-MAD, with D3's dispersion, relaxed 32 placings, and has a work of separation of 0.94 J/m² for this one", "SrZrO₃ ends, before relaxing and in one cell of its face, in O, SrZrO at 1.5 Å, O₂ at 2.9 Å (the cut goes through a plane of O₂, and leaves it partly filled, with O)", "P₂O₅ ends, before relaxing and in one cell of its face, in O, P at 1.4 Å, O₃ at 1.7 Å, PO at 2.6 Å"], "other_endings": [], "bonding": "shortest distance across 1.50 Å (P–O, the film's atom first); contacts within 1.17 times their covalent radii and 0.7 Å of both atoms' shortest: P–O 1.4 per nm² at 1.50 Å, O–Zr 2.8 per nm² at 2.23–2.30 Å, O–Sr 5.5 per nm² at 2.74–2.94 Å", "structure": {"cell_A": [[4.14, 5.855, 0.0], [-8.28, 5.855, 0.0], [0.0, 0.0, 51.84]], "symbols": "O Sr Zr O O O Sr Zr O O O Sr Zr O O O Sr Zr O O O Sr Zr O O O Sr Zr O O O Sr Zr O O O Sr Zr O O O Sr Zr O O O Sr Zr O O O Sr Zr O O O Sr Zr O O O Sr Zr O O O Sr Zr O O O Sr Zr O O O Sr Zr O O O Sr Zr O O O Sr Zr O O O Sr Zr O O O Sr Zr O O O Sr Zr O O O P O O O O P P O O O O P O O P O O O O P P O O O O P O O P O O O O P P O O O O P O O P O O O O P P O O O O P O O P O O O O P P O O O O P O O P O O O O P P O O O O P O O P O O O O P P O O O O P O O P O O O O P P O O O O P O", "substrate_atoms": 105, "positions_from_the_learned_potential_A": [[-6.21, 4.83, 6.54], [-4.14, 5.97, 7.39], [-2.07, 8.99, 7.45], [-4.14, 8.53, 7.25], [-2.07, 7.02, 8.61], [-2.07, 9.86, 9.21], [-4.14, 8.93, 10.49], [-2.07, 5.89, 10.29], [-4.14, 5.76, 10.33], [-2.07, 10.25, 11.8], [-2.07, 7.32, 11.8], [-4.14, 5.85, 13.27], [-2.07, 8.78, 13.27], [-4.14, 8.78, 13.27], [-2.07, 7.32, 14.73], [-2.07, 10.25, 14.73], [-4.14, 8.78, 16.19], [-2.07, 5.85, 16.19], [-4.14, 5.85, 16.19], [-6.21, 4.39, 17.66], [-2.07, 7.32, 17.66], [-4.14, 5.85, 19.12], [-2.07, 8.78, 19.12], [-4.14, 8.78, 19.12], [-2.07, 7.32, 20.58], [-2.07, 10.25, 20.58], [-4.11, 8.78, 21.85], [-2.07, 5.86, 22.12], [-4.14, 5.78, 21.92], [-2.33, 9.91, 23.14], [-2.05, 7.05, 23.77], [-4.1, 5.82, 25.53], [-2.14, 9.03, 24.93], [-4.17, 8.49, 25.21], [-6.37, 4.85, 25.88], [2.07, 4.83, 6.54], [0.0, 0.12, 7.39], [2.07, 3.13, 7.45], [0.0, 2.68, 7.25], [-6.21, 7.02, 8.61], [2.07, 4.01, 9.21], [-0.0, 3.08, 10.49], [-6.21, 5.89, 10.29], [-4.14, 11.62, 10.33], [2.07, 4.39, 11.8], [-6.21, 7.32, 11.8], [0.0, 0.0, 13.27], [2.07, 2.93, 13.27], [-0.0, 2.93, 13.27], [-6.21, 7.32, 14.73], [2.07, 4.39, 14.73], [-0.0, 2.93, 16.19], [-6.21, 5.85, 16.19], [0.0, 0.0, 16.19], [2.07, 4.39, 17.66], [-6.21, 7.32, 17.66], [0.0, 0.0, 19.12], [2.07, 2.93, 19.12], [-0.0, 2.93, 19.12], [-6.21, 7.32, 20.58], [2.07, 4.39, 20.58], [-0.03, 3.03, 21.9], [-6.2, 5.85, 22.08], [0.0, 0.21, 22.05], [2.33, 4.07, 23.26], [-6.07, 6.97, 23.82], [-0.03, 0.14, 24.83], [-6.16, 8.76, 24.8], [0.06, 2.64, 24.66], [1.78, 4.48, 26.17], [-2.07, 4.83, 6.54], [0.0, 5.97, 7.39], [-2.07, 3.13, 7.45], [0.0, 8.53, 7.25], [2.07, 7.02, 8.61], [-2.07, 4.01, 9.21], [-4.14, 3.08, 10.49], [2.07, 5.89, 10.29], [0.0, 5.76, 10.33], [-2.07, 4.39, 11.8], [-2.07, 1.46, 11.8], [-0.0, 5.85, 13.27], [-2.07, 2.93, 13.27], [0.0, 8.78, 13.27], [-2.07, 1.46, 14.73], [-2.07, 4.39, 14.73], [-4.14, 2.93, 16.19], [2.07, 5.85, 16.19], [-0.0, 5.85, 16.19], [-2.07, 4.39, 17.66], [-2.07, 1.46, 17.66], [-0.0, 5.85, 19.12], [-2.07, 2.93, 19.12], [-4.14, 2.93, 19.12], [-2.07, 1.46, 20.58], [-2.07, 4.39, 20.58], [-4.13, 3.06, 22.06], [2.06, 5.89, 22.08], [0.0, 5.76, 21.94], [-1.98, 4.01, 23.15], [1.9, 6.97, 23.78], [-0.1, 6.16, 25.14], [-2.01, 3.09, 24.89], [-4.13, 3.09, 24.72], [-1.91, 4.71, 25.89], [-3.04, 10.78, 45.3], [-6.84, 5.43, 44.0], [-5.27, 5.47, 43.71], [-7.34, 6.92, 43.72], [-4.67, 8.5, 43.69], [-3.26, 10.49, 42.73], [-0.05, 1.86, 42.76], [-4.17, 9.2, 42.53], [0.86, 3.13, 42.46], [-0.59, 1.09, 41.66], [0.96, 5.44, 41.6], [-5.28, 9.86, 41.59], [1.45, 3.98, 41.27], [-5.77, 6.93, 40.88], [1.16, 3.57, 39.91], [-6.05, 6.54, 39.51], [-5.57, 5.08, 39.16], [-7.59, 6.54, 39.17], [-3.98, 9.42, 39.15], [-5.45, 7.41, 38.34], [-0.39, 1.37, 38.24], [-4.55, 8.68, 38.05], [2.84, 5.96, 37.96], [0.16, 2.12, 37.14], [0.67, 5.08, 37.11], [-5.57, 9.5, 37.15], [2.22, 5.1, 36.8], [-2.98, 10.86, 36.44], [2.5, 5.49, 35.43], [-6.84, 5.4, 35.08], [-5.3, 5.43, 34.76], [-7.33, 6.86, 34.73], [-4.77, 8.38, 34.75], [-3.31, 10.39, 33.92], [-0.07, 1.82, 33.83], [-4.22, 9.12, 33.65], [0.83, 3.08, 33.55], [-0.64, 1.08, 32.73], [0.96, 5.41, 32.73], [-5.29, 9.81, 32.71], [1.44, 3.95, 32.39], [-5.75, 7.01, 31.91], [1.15, 3.56, 31.01], [-6.05, 6.67, 30.53], [-5.46, 5.21, 30.17], [-7.58, 6.53, 30.19], [-3.98, 9.56, 30.22], [-5.47, 7.57, 29.37], [-0.41, 1.32, 29.21], [-4.6, 8.89, 29.1], [2.86, 5.93, 28.9], [0.18, 2.12, 28.15], [0.57, 5.38, 28.03], [-5.44, 9.65, 28.05], [2.12, 5.35, 27.46], [2.34, 6.67, 26.69], [1.1, 7.86, 45.3], [-2.7, 2.5, 44.0], [-1.13, 2.54, 43.71], [-3.2, 3.99, 43.72], [-0.53, 5.58, 43.69], [0.88, 7.56, 42.73], [-4.19, 4.79, 42.76], [-0.03, 6.27, 42.53], [-3.28, 6.05, 42.46], [-4.73, 4.02, 41.66], [-3.18, 8.37, 41.6], [-1.14, 6.93, 41.59], [-2.69, 6.9, 41.27], [-1.63, 4.0, 40.88], [-2.98, 6.5, 39.91], [-1.91, 3.62, 39.51], [-1.43, 2.15, 39.16], [-3.45, 3.61, 39.17], [0.16, 6.49, 39.15], [-1.31, 4.48, 38.34], [-4.53, 4.29, 38.24], [-0.41, 5.75, 38.05], [-1.3, 8.88, 37.96], [-3.98, 5.04, 37.14], [-3.47, 8.0, 37.11], [-1.43, 6.57, 37.15], [-1.92, 8.03, 36.8], [1.16, 7.93, 36.44], [-1.64, 8.42, 35.43], [-2.7, 2.47, 35.08], [-1.16, 2.5, 34.76], [-3.19, 3.93, 34.73], [-0.63, 5.45, 34.75], [0.83, 7.46, 33.92], [-4.21, 4.75, 33.83], [-0.08, 6.2, 33.65], [-3.31, 6.01, 33.55], [-4.78, 4.01, 32.73], [-3.18, 8.34, 32.73], [-1.15, 6.89, 32.71], [-2.7, 6.88, 32.4], [-1.68, 3.92, 31.98], [-2.97, 6.5, 31.01], [-1.84, 3.57, 30.59], [-1.42, 2.11, 30.18], [-3.38, 3.68, 30.12], [0.32, 6.5, 30.35], [-1.06, 4.39, 29.51], [-4.5, 4.38, 29.26], [-0.3, 5.75, 29.29], [-1.29, 8.94, 29.07], [-4.07, 5.06, 28.04], [-3.47, 8.1, 28.17], [-1.58, 6.51, 28.69], [-1.94, 7.9, 28.12], [-1.46, 7.88, 26.72]], "relaxed_positions_A": [[-6.21, 4.83, 6.54], [-4.14, 5.97, 7.39], [-2.07, 8.99, 7.45], [-4.14, 8.53, 7.25], [-2.07, 7.02, 8.61], [-2.07, 9.86, 9.21], [-4.14, 8.93, 10.49], [-2.07, 5.89, 10.29], [-4.14, 5.76, 10.33], [-2.07, 10.25, 11.8], [-2.07, 7.32, 11.8], [-4.14, 5.85, 13.27], [-2.07, 8.78, 13.27], [-4.14, 8.78, 13.27], [-2.07, 7.32, 14.73], [-2.07, 10.25, 14.73], [-4.14, 8.78, 16.19], [-2.07, 5.85, 16.19], [-4.14, 5.85, 16.19], [-6.21, 4.39, 17.66], [-2.07, 7.32, 17.66], [-4.14, 5.85, 19.12], [-2.07, 8.78, 19.12], [-4.14, 8.78, 19.12], [-2.07, 7.32, 20.58], [-2.07, 10.25, 20.58], [-4.09, 8.81, 22.02], [-2.08, 5.87, 22.07], [-4.13, 5.8, 21.93], [-2.08, 9.91, 23.09], [-2.21, 7.04, 23.74], [-4.09, 5.9, 25.33], [-2.05, 9.03, 24.87], [-4.14, 8.89, 24.76], [-6.23, 4.83, 25.83], [2.07, 4.83, 6.54], [0.0, 0.12, 7.39], [2.07, 3.13, 7.45], [0.0, 2.68, 7.25], [-6.21, 7.02, 8.61], [2.07, 4.01, 9.21], [-0.0, 3.08, 10.49], [-6.21, 5.89, 10.29], [-4.14, 11.62, 10.33], [2.07, 4.39, 11.8], [-6.21, 7.32, 11.8], [0.0, 0.0, 13.27], [2.07, 2.93, 13.27], [0.0, 2.93, 13.27], [-6.21, 7.32, 14.73], [2.07, 4.39, 14.73], [0.0, 2.93, 16.19], [-6.21, 5.85, 16.19], [0.0, 0.0, 16.19], [2.07, 4.39, 17.66], [-6.21, 7.32, 17.66], [0.0, 0.0, 19.12], [2.07, 2.93, 19.12], [0.0, 2.93, 19.12], [-6.21, 7.32, 20.58], [2.07, 4.39, 20.58], [0.03, 2.98, 21.87], [-6.17, 5.84, 22.05], [0.01, 0.05, 22.13], [1.91, 4.1, 23.33], [-6.09, 7.03, 23.8], [0.07, 0.06, 24.89], [-6.2, 8.74, 24.88], [0.06, 2.6, 25.07], [2.16, 4.75, 26.25], [-2.07, 4.83, 6.54], [0.0, 5.97, 7.39], [-2.07, 3.13, 7.45], [0.0, 8.53, 7.25], [2.07, 7.02, 8.61], [-2.07, 4.01, 9.21], [-4.14, 3.08, 10.49], [2.07, 5.89, 10.29], [0.0, 5.76, 10.33], [-2.07, 4.39, 11.8], [-2.07, 1.46, 11.8], [0.0, 5.85, 13.27], [-2.07, 2.93, 13.27], [0.0, 8.78, 13.27], [-2.07, 1.46, 14.73], [-2.07, 4.39, 14.73], [-4.14, 2.93, 16.19], [2.07, 5.85, 16.19], [0.0, 5.85, 16.19], [-2.07, 4.39, 17.66], [-2.07, 1.46, 17.66], [0.0, 5.85, 19.12], [-2.07, 2.93, 19.12], [-4.14, 2.93, 19.12], [-2.07, 1.46, 20.58], [-2.07, 4.39, 20.58], [-4.12, 3.02, 21.95], [2.06, 5.88, 22.11], [0.0, 6.02, 22.05], [-1.81, 4.03, 23.16], [2.08, 6.94, 23.86], [-0.16, 6.13, 24.8], [-2.01, 3.09, 24.88], [-4.09, 2.93, 24.63], [-1.98, 4.75, 25.84], [-3.28, 10.11, 45.15], [-7.08, 4.75, 43.85], [-5.51, 4.8, 43.56], [-7.58, 6.25, 43.57], [-4.91, 7.83, 43.54], [-3.5, 9.82, 42.58], [-0.29, 1.19, 42.61], [-4.41, 8.53, 42.38], [0.62, 2.46, 42.31], [-0.83, 0.42, 41.51], [0.72, 4.77, 41.45], [-5.52, 9.19, 41.44], [1.21, 3.3, 41.13], [-6.01, 6.26, 40.73], [0.92, 2.9, 39.76], [-6.29, 5.87, 39.36], [-5.81, 4.41, 39.01], [-7.83, 5.87, 39.03], [-4.22, 8.75, 39.0], [-5.68, 6.74, 38.19], [-0.63, 0.7, 38.09], [-4.79, 8.01, 37.9], [2.6, 5.29, 37.81], [-0.08, 1.44, 36.99], [0.43, 4.4, 36.96], [-5.81, 8.83, 37.0], [1.98, 4.43, 36.65], [-3.22, 10.19, 36.3], [2.26, 4.82, 35.28], [-7.08, 4.73, 34.93], [-5.53, 4.76, 34.61], [-7.57, 6.19, 34.59], [-5.01, 7.71, 34.6], [-3.55, 9.72, 33.77], [-0.31, 1.15, 33.68], [-4.46, 8.45, 33.5], [0.6, 2.41, 33.4], [-0.87, 0.41, 32.58], [0.72, 4.74, 32.58], [-5.53, 9.14, 32.56], [1.2, 3.28, 32.23], [-5.98, 6.38, 31.7], [0.88, 2.9, 30.86], [-6.28, 5.94, 30.35], [-5.76, 4.44, 30.14], [-7.85, 5.86, 30.06], [-4.73, 8.98, 29.1], [-5.74, 6.65, 29.09], [-0.58, 0.82, 29.15], [-5.02, 7.83, 28.27], [2.68, 5.49, 28.61], [-0.01, 1.68, 28.13], [0.49, 4.52, 28.09], [-5.65, 7.81, 26.92], [1.61, 5.48, 27.44], [1.06, 6.83, 27.15], [0.86, 7.19, 45.15], [-2.94, 1.83, 43.85], [-1.37, 1.87, 43.56], [-3.44, 3.32, 43.57], [-0.77, 4.9, 43.54], [0.64, 6.89, 42.58], [-4.43, 4.12, 42.61], [-0.27, 5.6, 42.38], [-3.52, 5.38, 42.31], [-4.97, 3.34, 41.51], [-3.42, 7.7, 41.45], [-1.38, 6.26, 41.44], [-2.93, 6.23, 41.13], [-1.87, 3.33, 40.73], [-3.22, 5.82, 39.76], [-2.15, 2.95, 39.36], [-1.67, 1.48, 39.01], [-3.69, 2.94, 39.03], [-0.08, 5.82, 39.0], [-1.54, 3.81, 38.19], [-4.77, 3.62, 38.09], [-0.65, 5.08, 37.9], [-1.54, 8.21, 37.81], [-4.22, 4.37, 36.99], [-3.71, 7.33, 36.96], [-1.67, 5.9, 37.0], [-2.16, 7.36, 36.65], [0.92, 7.26, 36.3], [-1.88, 7.75, 35.28], [-2.94, 1.8, 34.93], [-1.39, 1.83, 34.61], [-3.43, 3.26, 34.59], [-0.87, 4.78, 34.6], [0.59, 6.79, 33.77], [-4.45, 4.08, 33.68], [-0.32, 5.52, 33.5], [-3.54, 5.34, 33.4], [-5.01, 3.34, 32.58], [-3.42, 7.67, 32.58], [-1.39, 6.22, 32.56], [-2.93, 6.2, 32.23], [-1.91, 3.32, 31.91], [-3.2, 5.82, 30.85], [-2.13, 2.94, 30.52], [-1.63, 1.49, 30.15], [-3.67, 2.94, 30.13], [0.02, 5.8, 30.26], [-1.44, 3.79, 29.39], [-4.79, 3.61, 29.21], [-0.54, 5.05, 29.16], [-1.63, 8.2, 29.06], [-4.29, 4.23, 28.01], [-3.61, 7.0, 28.02], [-1.56, 5.85, 28.29], [-2.1, 7.24, 27.92], [-1.69, 7.65, 26.57]], "largest_force_eV_per_A": 0.032}, "notes_on_the_results": {"warnings": ["SrZrO₃'s bare levels, and so the dipole, are those of its partly filled plane, and may be far from a real surface's. So may the line-up, where the crystals hardly bond.", "The joined cell has rearranged, moving an atom of O in P₂O₅ by 2.4 Å, and another search could end elsewhere.", "The crystals have begun to react or mix, and the values include that. These atoms have lost at least half of their shortest bonds to their own crystal, and are bonded to the other: 1 O of P₂O₅ (from P to Zr)."]}, "run_times": ["structure search with the learned potential PET-MAD and D3 (217 atoms): 735 s on 16 vCPUs (Intel Xeon).", "r²SCAN+rVV10 potentials and edges of a bulk crystal in our DFT code, 2 runs (5 to 28 atoms): 4 to 7 s each on 16 vCPUs (AMD EPYC).", "HSE06 band edges of a bulk crystal in our DFT code (5 atoms): 7 s on 16 vCPUs (AMD EPYC).", "HSE06 band edges of a bulk crystal in our DFT code (28 atoms): 6 s on 60 vCPUs (AMD EPYC).", "r²SCAN+rVV10 relaxation of a slab in our DFT code, 4 runs (105 to 217 atoms): 79 to 1,598 s each on 16 vCPUs (AMD EPYC).", "r²SCAN+rVV10 single point of a slab in our DFT code, 3 runs (105 to 217 atoms): 70 to 251 s each on 16 vCPUs (AMD EPYC, Intel Xeon)."]}